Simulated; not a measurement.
{"reaction": "IrCl3 + Al(CH3)3 → Ir(CH3)Cl2 + Al(CH3)2Cl", "what": "Exchange of ligands in the gas: Cl on Ir changes places with CH3 on the Al of Al(CH3)3.", "about": "One reaction of two uncharged molecules in the gas. The first is a precursor for atomic layer or chemical vapour deposition, a fragment of one or the product of its earlier exchanges, and the other a co-reactant, etchant, by-product or radical that it may meet. Such reactions run where doses overlap, and are only analogues of those on a surface. The reaction was listed by rule, so the same pair may react faster in another way, and its molecules may never have been made. Each is taken as a monomer, though some, such as BH3 and many of Al's, dimerise. Formulas show which atoms are joined, and no multiple bonds.", "method": {"program": "PySCF 2.15.1, in Gaussian basis sets with density fitting. Elements beyond Kr have scalar-relativistic core potentials, and lighter ones no relativity.", "search": "The learned potential OrbMol-v2 searched each molecule's shapes, conformers and spins. It sought the path from random guesses with the bonds half made, and by drawing the free molecules together, and followed each saddle down on both sides. Isomers of one complex are taken to interconvert freely.", "structures": "The lowest few forms of each molecule and the lowest path's saddles were relaxed in ωB97X-D3(BJ), in def2-TZVP with def2-SVP on C and H. So were that path's intermediates, and the reactants' complex and the deepest one where the potential binds them by over 34 kJ/mol, in one whole spin. That functional also gave the harmonic vibrations (by finite differences), the dipoles, the Mayer bond orders and the Hirshfeld charges, whose free atoms are spherical, spin-restricted Hartree–Fock ones.", "energies": "Single points on those structures in def2-TZVPD, with no counterpoise correction. ωB97M-V is the main method, and each molecule has the spin that is lowest in it. Open shells are unrestricted, and so is a singlet saddle, pair's complex or molecule with a partly filled d shell, where ωB97X-D3(BJ) finds that lower. Those states were tested for stability only in that functional, from which the others start. The d⁰ molecules of Cr, Ru and Os were tested too, unless a doubt says otherwise, but are taken as open shells only where all four functionals prefer that by 8 kJ/mol or more, since exact exchange favours it. Other singlet molecules are restricted and untested. r²SCAN has no exact exchange, and usually puts barriers too low. Spin–orbit coupling is left out, but for the levels of free O, OH and halogen atoms, which are from separate first-order PBE0 runs in our DFT code.", "CCSD(T)": "On restricted Hartree–Fock orbitals with a frozen core, in def2-TZVPP, plus MP2's change on going to def2-QZVPP. It isn't extrapolated to a complete basis. Transition metals' outer s and p shells, and the d shells of Ga to Br and In to I, are correlated in these valence bases with no counterpoise correction, which overbinds their saddles and complexes (by up to 26 kJ/mol, or 39%, in a few tests in MP2).", "thermal_terms": "Ideal gases at 1 bar, of rigid rotors with unscaled harmonic vibrations, each in one conformer. The entropy of modes under about 100 cm⁻¹ is damped by Grimme's formula. All the methods share these terms.", "rates": "Transition-state theory from the free reactants over each saddle, with Eckart's tunnelling. That is in series with their meeting, as hard spheres 5 Å across, and with the products' parting, by detailed balance with such a meeting (or for a single product, with its falling apart at kT/h). They're forward rates, in the limit of high pressure, with any complex in a steady state. An error of 10 kJ/mol changes one eightfold at 300 °C. The shared entropies' error can be tenfold too, and isn't in the spread."}, "known_errors": ["Against measurements on small molecules, ωB97M-V missed three of our five marks. Its reaction enthalpies are off by 7 kJ/mol on average (8%) in 27 cases with no transition metal, which passed, and by 20 (24%) in 14 with one, which missed. Its 16 rates of abstraction are off threefold on average, which passed. Its 12 other rates are off twentyfold, and their changes between like cases by 106%, which missed. The worst are its only two of transition metals: Ti(NMe2)4 with NH3 is ten million times too slow, for no known reason, and Fe(CO)4 with H2, which changes spin, 20,000 times too fast. Its 20 activation energies are off by 7 kJ/mol (42%), which missed. In that order CCSD(T), which lacks that Ti case, is off by 6%, 16%, elevenfold, eightfold and 21%. Four more cases have no calculated rate. Nearly all the rates are of silanes and germanes, and none is of Mo, W, Ru, Rh or Ir, nor of an exchange between centres, a silylation, an addition to an oxo or a transfer of O.", "In 47 random cases with a rate, most of them small, a separate search from other random starts gave one over ten times higher in 1 (2%), by 300,000 times, and over ten times lower in 2.", "DFT refines only the potential's lowest saddle for a stage, unless that fails. "], "molecules": {"IrCl3": {"spin": "triplet", "other_spins_over_it_kJ_mol": {"singlet": {"ωB97M-V": 14.1, "PW6B95-D3(BJ)": 18.3, "PBE0-D3(BJ)": 24.4, "r²SCAN-D4": 32.8}}, "reacting_bonds": ["Ir–Cl 2.18 Å, order 1.14"], "charges_e": ["Ir +0.28"], "dipole_D": 1.08, "symmetry_number": 2}, "Al(CH3)3": {"spin": "singlet", "reacting_bonds": ["Al–C 1.96 Å, order 1.05"], "dipole_D": 0.01, "symmetry_number": 6}, "Ir(CH3)Cl2": {"spin": "triplet", "other_spins_over_it_kJ_mol": {"singlet, as one determinant that mixes spins (⟨S²⟩ is 0.96 in ωB97M-V), so the pure spin's gap can be twice this": {"ωB97M-V": 28.9, "PW6B95-D3(BJ)": 25.4, "PBE0-D3(BJ)": 27.8, "r²SCAN-D4": 31.0}}, "reacting_bonds": ["Ir–C 2.01 Å, order 1.03"], "charges_e": ["Ir +0.26"], "dipole_D": 1.27, "symmetry_number": 1}, "Al(CH3)2Cl": {"spin": "singlet", "reacting_bonds": ["Al–Cl 2.11 Å, order 1.14"], "charges_e": ["Al +0.58"], "dipole_D": 2.18, "symmetry_number": 2}}, "reaction_enthalpy_at_298_K_kJ_mol": {"ωB97M-V": -167.6, "PW6B95-D3(BJ)": -161.2, "PBE0-D3(BJ)": -162.0, "r²SCAN-D4": -161.5, "CCSD(T)": -169.8, "range": "8.6 kJ/mol, 5% of their mean size", "signs": "agree"}, "of_which_zero_point_kJ_mol": 4.9, "reaction_entropy_at_298_K_J_mol_K": 6.8, "ωB97M-V_reaction_free_energy_at_1_bar_kJ_mol": {"100 °C": -170.5, "200 °C": -171.6, "300 °C": -172.7, "400 °C": -173.9}, "paths": [{"whole_spin": "triplet", "tries": 128, "path": "The lowest that one search found. A lower one may exist.", "another_search": "Those tries were in two searches, and the other's path is 0.0 powers of ten slower at 300 °C in ωB97M-V.", "stages": [{"no_barrier": "On the potential the free reactants can fall together into the products' complex with no barrier. ωB97X-D3(BJ) single points at 21 places on that approach, from +7 to -244 kJ/mol over those molecules in their lowest spins, show none over 4 kJ/mol, though one between two of them wouldn't show, and that functional and basis tend to bind more than ωB97M-V does."}], "lowest_complexes_found": [{"what": "the products' complex", "enthalpy_over_the_free_reactants_at_298_K_kJ_mol": {"ωB97M-V": -283.4, "PW6B95-D3(BJ)": -274.6, "PBE0-D3(BJ)": -276.5, "r²SCAN-D4": -271.5, "range": "11.9 kJ/mol, 4% of their mean size", "signs": "agree"}, "entropy_at_298_K_J_mol_K": -188.9, "parting": ["Ir–Cl 2.66 Å, order 0.22", "Al–C 4.02 Å, order 0.00"], "forming": ["Ir–C 2.03 Å, order 1.05", "Al–Cl 2.16 Å, order 0.98"], "other_bonds_between_the_two": ["Ir–Al 2.52 Å, order 0.29", "Ir–C 2.15 Å, order 0.61", "Cl–Al 2.19 Å, order 0.94"], "charge_on_the_first_reactants_atoms_e": -0.21, "spin_on_them": 1.89}, {"what": "an intermediate with both the old and the new bonds, off the path that was found", "enthalpy_over_the_free_reactants_at_298_K_kJ_mol": {"ωB97M-V": -182.8, "PW6B95-D3(BJ)": -177.4, "PBE0-D3(BJ)": -179.8, "r²SCAN-D4": -177.4, "range": "5.4 kJ/mol, 3% of their mean size", "signs": "agree"}, "entropy_at_298_K_J_mol_K": -178.4, "parting": ["Ir–Cl 2.36 Å, order 0.56", "Al–C 2.32 Å, order 0.41"], "forming": ["Ir–C 2.12 Å, order 0.72", "Al–Cl 2.26 Å, order 0.71"], "other_bonds_between_the_two": ["Ir–Al 2.70 Å, order 0.24"], "charge_on_the_first_reactants_atoms_e": -0.12, "spin_on_them": 1.91}]}], "rates": {"no_saddle": "The methods enter only by the reaction's free energy, so their agreement says nothing of the rate's error.", "°C": [100, 200, 300, 400], "log10_rate_constant_cm3_per_molecule_and_s": {"hard spheres": [-9.5, -9.5, -9.4, -9.4]}, "ωB97M-V_log10_chance_per_collision": [0.0, 0.0, 0.0, 0.0], "ωB97M-V_limited_at_300_°C_by": "the reactants' meeting, so this is only a ceiling, and the need to line up can make the real rate far lower"}, "doubts": ["An open 5d shell has strong spin–orbit coupling, which is left out, and can move these energies by tens of kJ/mol.", "Some of these results are doubtful; see the notes after them."], "notes_on_the_results": {"doubts": ["CCSD(T) is unsure for Ir(CH3)Cl2, whose T1 diagnostic is 0.053."]}, "run_times": ["search over shapes, conformers and spins, with the learned potential OrbMol-v2, 4 runs (4 to 13 atoms): 19 to 28 s each on 4 vCPUs (AMD EPYC, Intel Xeon).", "ωB97X-D3(BJ) relaxations and vibrations, and single points in four functionals, in PySCF, 2 runs (4 to 7 atoms): 2,060 to 2,136 s each on 16 vCPUs (AMD EPYC).", "ωB97X-D3(BJ) relaxations and vibrations, and single points in four functionals, in PySCF, 2 runs (10 to 13 atoms): 141 to 320 s each on 4 vCPUs (AMD EPYC).", "search for a reaction's path, with the learned potential OrbMol-v2, 2 runs (17 atoms): 398 to 415 s each on 16 vCPUs (AMD EPYC).", "ωB97X-D3(BJ) single points along a path, in PySCF, 2 runs (17 atoms): 4,807 to 5,187 s each on 8 vCPUs (AMD EPYC).", "ωB97X-D3(BJ) saddle search and vibrations, and single points in four functionals, in PySCF (17 atoms): 6,843 s on 8 vCPUs (AMD EPYC).", "ωB97X-D3(BJ) relaxation of a complex, its vibrations, and single points in four functionals, in PySCF, 3 runs (17 atoms): 3,950 to 7,527 s each on 8 vCPUs (AMD EPYC).", "CCSD(T) in a triple-zeta basis, and MP2 in that and a quadruple-zeta one, in PySCF, 3 runs (4 to 13 atoms): 167 to 628 s each on 8 vCPUs (AMD EPYC).", "CCSD(T) in a triple-zeta basis, and MP2 in that and a quadruple-zeta one, in PySCF (7 atoms): 1,265 s on 16 vCPUs (AMD EPYC)."]}